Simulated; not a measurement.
{"series": "Adsorption of aldehydes and ketones on TiN(111), with a full layer of NH in the places of the next N", "what_changes": "the groups on the carbonyl", "about": "These values are gathered from the members' own records, and the series may have further members that aren't given here. A pair of members is compared in the methods that have both. The methods disagree on it if two put it in opposite orders, each by more than any stated margin, and it's otherwise too close to tell if one is within that margin. Signs are counted likewise. A percentage is null where the mean size is within the margin. Agreement between methods doesn't show that they're right.", "quantities": [{"quantity": "adsorption energy, in eV", "methods_and_checks": ["Plane-wave PAW DFT, with one adsorbate in a periodic slab's cell. A learned potential proposed the poses, r²SCAN+rVV10 relaxed the best, and the other functionals took its lowest structure, which they relaxed again on metals and left as it was elsewhere, so another form may be lower in them. Each value is for the lowest structure found in which the adsorbate stays whole, counted from the clean slab and the free adsorbate, and is negative for binding. A member that reacted in every start, or in effect in its lowest structure, is missing. Reactions weren't searched for and no barrier was calculated, so a member with no remark on a lower product may be only metastable too. Members can also differ in their cell, as each one's coverage shows, and unlike surfaces in their slab's thickness and in how fully they're ended."], "members": [{"member": "HCHO", "note": "1.1 per nm²; no bond to the surface; its class is unchecked against measurements", "r²SCAN+rVV10": -0.26, "rev-vdW-DF2": -0.23, "vdW-DF2": -0.24}, {"member": "MeCHO", "note": "1.1 per nm²; no bond to the surface; its class is unchecked against measurements", "r²SCAN+rVV10": -0.34, "rev-vdW-DF2": -0.28, "vdW-DF2": -0.3}, {"member": "acetone", "note": "1.1 per nm²; no bond to the surface; its class is unchecked against measurements", "r²SCAN+rVV10": -0.43, "rev-vdW-DF2": -0.36, "vdW-DF2": -0.38}, {"member": "butanal", "note": "1.1 per nm²; hydrogen-bonded; its class is unchecked against measurements", "r²SCAN+rVV10": -0.51, "rev-vdW-DF2": -0.44, "vdW-DF2": -0.46}, {"member": "benzaldehyde", "note": "1.1 per nm²; hydrogen-bonded; its class is unchecked against measurements", "r²SCAN+rVV10": -0.73, "rev-vdW-DF2": -0.62, "vdW-DF2": -0.61}], "agreement": {"margin": 0.05, "all methods": {"on_each_member's_sign": {"agree": 5, "disagree": 0}, "on_each_pair's_order": {"agree": 9, "disagree": 0, "too_close_to_tell": 1}}, "rev-vdW-DF2 against r²SCAN+rVV10": {"on_each_member's_sign": {"agree": 5, "disagree": 0}, "on_each_pair's_order": {"agree": 9, "disagree": 0, "too_close_to_tell": 1}, "mean_difference": 0.068, "mean_absolute_difference_as_percent_of_the_mean_size": 15.0, "mean_absolute_difference_in_changes_between_members_as_percent_of_their_mean_size": 15.3}, "vdW-DF2 against r²SCAN+rVV10": {"on_each_member's_sign": {"agree": 5, "disagree": 0}, "on_each_pair's_order": {"agree": 10, "disagree": 0}, "mean_difference": 0.056, "mean_absolute_difference_as_percent_of_the_mean_size": 12.3, "mean_absolute_difference_in_changes_between_members_as_percent_of_their_mean_size": 18.9}}}]}